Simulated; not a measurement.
{"material": "Fm-3m Co₂FeGa(100) on Fd-3m MgIn₂S₄(100)", "family": "metals on semiconductors and insulators", "design": {"substrate": "MgIn2S4", "film": "Co2FeGa", "fit": 1}, "method": "One abrupt interface between two stoichiometric slabs in vacuum, at 0 K, with the film strained to the substrate. Indices are on the axes of each space group's standard setting. Each crystal was relaxed beforehand in r²SCAN+rVV10 in VASP. The learned potential PET-MAD ranked its faces and endings, and with D3 chose the arrangement, and but for magnetic metals and some other magnets set the film's thinning and inner displacements and each slab's far face, which DFT holds as they are. r²SCAN+rVV10 in our DFT code (PAW, 480 eV, dipole correction) relaxed up to 6 Å on each side of the interface, and the same atoms of each slab alone, for up to three pairs of endings. The values are those of the pair with the highest work of separation less the cost of its two cuts, which is the potential's less what the bare slabs gain in DFT. Band edges are those of the unstrained bulk crystals in HSE06, plus any spin–orbit shift from r²SCAN in VASP, lined up by the atoms' potentials in each slab's middle, and followed to the interface along any field there.", "check_against_measurements": {"summary": "The barriers were compared with published measurements on 249 pairs, whatever face was measured and with a pair's two barriers related by its measured gap, and were 0.45 eV off for electrons and 0.53 for holes (root mean square), with the largest misses on wide gaps. Their differences between two substrates under one metal beat predicting none, though for electrons only narrowly without the gaps of over 5 eV, but those between two metals on one substrate didn't: they were 0.44 eV off against 0.38, though 70% of those measured at 0.2 eV or more had the right sign. The works were compared with those of 62 pairs, mostly from liquid drops on ceramics or glass and then raised by 28% (the median by which the solid metals' calculated surface energies exceed their liquids' measured surface tensions), and were 0.76 J/m² too high on average, most of all on nitrides, SiC and diamond, and their differences were worse than predicting none (1.04 against 0.54 J/m²). The dipole is unchecked. Where two metals' barriers were calculated to differ by 0.65 eV or more, the measured difference was typically a third of that, so a ranking of metals is the calculation's, and may not hold in real contacts. The 25 electron barriers that were calculated at 0.6 eV or less, with 1.5 eV or more for holes, were 0.5 eV too low on average. About a fifth of the library was added after this comparison: most of its magnets, ordered alloys and semimetals, every crystal of over 24 atoms, and those with Pr, Nd or a noble gas. Eleven electron barriers with those metals, seven of them Cr's, were then 0.77 eV off, or 0.43 without Cr on BN, which was 2.2 eV too low. Three more were stopped unfinished.", "properties": {"electron barrier": {"bar": "missed, with an error in a change of substrate of 0.63 eV, against a bar of 0.40 and 1.31 for predicting no change", "least_change_taken_as_resolved": "0.65 eV"}, "hole barrier": {"bar": "missed, with an error in a change of substrate of 0.80 eV, against a bar of 0.40 and 1.71 for predicting no change", "least_change_taken_as_resolved": "0.8 eV"}}, "failed": {"a barrier's change between two metals on one substrate": "an error of 0.44 eV, against a bar of 0.40 and 0.38 for predicting no change", "work of separation": "an error in a change of 1.04 J/m², against a bar of 0.45 and 0.54 for predicting no change"}}, "known_limit": "Against measurements of liquid metals on crystals with a gap, this method's works of separation did worse than predicting no change. They are those of ideal, clean faces, and can be many times the measured ones, above all on diamond, SiC and nitrides. Our DFT code often warns that a k-mesh, which is shifted off Γ, lacks the crystal's symmetry. For 107 bulk crystals with that warning, the HSE06 gaps were within 0.1 eV of VASP's. Its effect on the slabs is untested.", "warnings": ["r²SCAN often makes a magnetic metal's moments too large, as it may Co₂FeGa's.", "Nothing tests how far the two crystals would react in time, or whether this interface could be grown. Other faces, endings or oxygen contents can give very different values."], "caution": "Some of these results are doubtful; see the notes after them.", "substrate": {"formula": "MgIn2S4", "space_group": "Fd-3m", "lattice_lengths_A": [10.764, 10.764, 10.764], "face": "(100)", "cells_in_the_ending": 1, "outer_planes_before_relaxing": "InS₂, Mg at 1.4 Å, In₂S₄ at 2.8 Å (the cut goes through a plane of In₂S₄, and leaves it partly filled, with InS₂)", "on_the_relaxed_bare_face": "each element's outermost atom lies at a depth of 0.0 Å for S, 0.7 Å for In and 1.6 Å for Mg", "hse06_gap_eV": 2.73, "r2scan_rvv10_gap_without_spin_orbit_coupling_eV": 2.16, "spin_orbit_coupling_included": true, "bare_ionisation_energy_eV": 8.44, "bare_electron_affinity_eV": 5.71}, "film": {"formula": "Co2FeGa", "space_group": "Fm-3m", "lattice_lengths_A": [5.653, 5.653, 5.653], "face": "(100)", "cells_in_the_ending": 1, "outer_planes_before_relaxing": "Co₂, FeGa at 1.4 Å, Co₂ at 2.8 Å", "on_the_relaxed_bare_face": "each element's outermost atom lies at a depth of 0.0 Å for Co, 1.6 Å for Ga and 1.7 Å for Fe", "note": "The lattice lengths are the unstrained crystal's, and the bare levels the strained film's.", "bare_work_function_eV": 4.29}, "fit": "4 cells of Co₂FeGa(100) on 1 of MgIn₂S₄(100), with [01-1] along [011], in 57.9 Å² and 129 atoms; the film is strained by −4.8% and −4.8% in the plane and +5.3% along its normal", "values": {"electron_barrier_eV": 0.32, "hole_barrier_eV": 2.41, "work_of_separation_J_per_m2": 1.98, "shortest_distance_across_A": 2.15, "interface_dipole_eV": -1.74}, "standard_errors": {}, "definitions": {"electron_barrier_eV": "The substrate's conduction edge less the Fermi level.", "hole_barrier_eV": "The Fermi level less the substrate's valence edge.", "work_of_separation_J_per_m2": "The energy to part the interface into two relaxed slabs, with the film still strained.", "shortest_distance_across_A": "The shortest distance between an atom of the substrate and one of the film.", "interface_dipole_eV": "How far joining raises the film's levels against the substrate's, from where a common vacuum level puts them."}, "search": ["the learned potential PET-MAD, with D3's dispersion, relaxed 32 placings of 2 pairs of endings, and has a work of separation of 2.06 J/m² for this one", "MgIn₂S₄ ends, before relaxing and in one cell of its face, in InS₂, Mg at 1.4 Å, In₂S₄ at 2.8 Å (the cut goes through a plane of In₂S₄, and leaves it partly filled, with InS₂)", "Co₂FeGa ends, before relaxing and in one cell of its face, in Co₂, FeGa at 1.4 Å, Co₂ at 2.8 Å", "the potential has no spin, and was given Ni in place of Co and Cr in place of Fe", "in the search, magnetic Co₂FeGa kept its bulk's structure throughout"], "other_endings": ["in the same DFT with Co₂FeGa ending in FeGa, Co₂ at 1.4 Å, FeGa at 2.8 Å, which ranks 0.96 J/m² behind: electron barrier 0.47 eV, hole barrier 2.26 eV, dipole −1.87 eV and work of separation 1.11 J/m², with a bare work function of 4.31 eV for Co₂FeGa and Fe–S nearest across (its joined cell's furthest atom, of S, moved 3.31 Å; less sure, for a rearranged joined cell and a rearranged bare slab)"], "bonding": "shortest distance across 2.15 Å (Co–S, the film's atom first); contacts within 1.17 times their covalent radii and 0.7 Å of both atoms' shortest: Co–S 13.8 per nm² at 2.15–2.31 Å, Co–In 6.9 per nm² at 2.47–2.92 Å, Fe–S 3.5 per nm² at 2.70–2.71 Å, Co–Mg 1.7 per nm² at 2.87 Å", "magnetism": ["bulk Co₂FeGa is ferromagnetic, with 1.2 µB on Co and 2.9 µB on Fe and 5.1 µB for each formula unit, which came lowest from 10 collinear starts in VASP's r²SCAN before it was relaxed, by 144 meV for each magnetic atom; longer and non-collinear orders weren't tried, and the real crystal's may differ", "in our DFT code's spheres, which differ from VASP's, its magnetic atoms nearest the interface have 0.8 to 1.8 µB on Co, against 1.9 µB on Co at the bare face; inside the slab they have 2.9 µB on Fe and 1.3 µB on Co", "with spins started as in the bulk, the joined cell has 107.5 µB, and its parts 111.9"], "moments_of_the_structures_atoms_bohr_magnetons": [0.0, -0.0, -0.0, -0.0, 0.0, -0.0, -0.0, -0.0, 0.0, -0.0, 0.0, 0.0, 0.0, -0.0, 0.0, 0.0, 0.0, 0.0, 0.0, -0.0, 0.0, 0.0, 0.0, -0.0, 0.0, 0.0, 0.0, 0.0, 0.0, 0.0, 0.0, 0.0, 0.0, 0.0, -0.0, -0.0, 0.0, -0.0, 0.0, 0.0, 0.0, 0.0, 0.02, 0.01, 0.01, -0.01, 0.04, -0.01, 0.03, 3.1, -0.09, 1.43, 1.43, 2.88, -0.06, 1.32, 1.32, 2.87, -0.06, 1.32, 1.32, 2.93, -0.06, 1.42, 1.42, 2.82, -0.06, 1.85, 1.65, 3.1, -0.09, 1.43, 1.44, 2.88, -0.06, 1.32, 1.32, 2.87, -0.06, 1.32, 1.33, 2.93, -0.06, 1.39, 1.42, 2.93, -0.06, 1.85, 1.42, 3.1, -0.09, 1.44, 1.43, 2.89, -0.06, 1.32, 1.32, 2.87, -0.06, 1.33, 1.31, 2.94, -0.06, 1.39, 1.4, 2.95, -0.06, 1.35, 1.55, 3.1, -0.09, 1.44, 1.44, 2.89, -0.06, 1.32, 1.32, 2.87, -0.06, 1.33, 1.32, 2.94, -0.06, 1.38, 1.4, 2.75, -0.06, 1.35, 0.82], "structure": {"cell_A": [[7.612, 0.0, 0.0], [0.0, 7.612, 0.0], [0.0, 0.0, 48.0]], "symbols": "S In S Mg S S In In S S Mg S S In In S S Mg S S In In S S Mg S S In In S S Mg S S In In S S Mg S S In In S S Mg S In S Fe Ga Co Co Fe Ga Co Co Fe Ga Co Co Fe Ga Co Co Fe Ga Co Co Fe Ga Co Co Fe Ga Co Co Fe Ga Co Co Fe Ga Co Co Fe Ga Co Co Fe Ga Co Co Fe Ga Co Co Fe Ga Co Co Fe Ga Co Co Fe Ga Co Co Fe Ga Co Co Fe Ga Co Co Fe Ga Co Co Fe Ga Co Co Fe Ga Co Co", "substrate_atoms": 49, "positions_from_the_learned_potential_A": [[5.64, 0.52, 7.03], [3.84, 1.77, 7.8], [2.02, 3.24, 7.47], [6.57, 0.06, 9.16], [3.93, 5.58, 9.92], [3.9, 1.94, 10.33], [1.96, 3.84, 9.92], [5.65, 3.88, 10.53], [7.51, 2.09, 10.28], [7.6, 5.63, 10.17], [3.84, 7.39, 11.57], [5.9, 3.85, 13.01], [1.86, 3.84, 12.66], [0.11, 5.74, 12.86], [0.07, 1.94, 12.86], [1.84, 0.02, 12.94], [5.88, 7.59, 12.94], [3.81, 3.81, 14.21], [0.0, 1.8, 15.49], [0.0, 5.81, 15.49], [5.71, -0.0, 15.56], [1.9, -0.0, 15.56], [3.81, 5.81, 15.63], [3.81, 1.8, 15.63], [7.61, 3.81, 16.9], [2.01, -0.0, 18.18], [5.61, -0.0, 18.18], [3.81, 1.9, 18.25], [3.81, 5.71, 18.25], [5.61, 3.81, 18.32], [2.01, 3.81, 18.32], [0.0, 0.0, 19.6], [3.81, 5.61, 20.9], [3.8, 2.06, 20.89], [1.89, 3.84, 20.93], [5.72, 3.84, 20.93], [7.61, 2.02, 20.94], [0.0, 5.64, 21.04], [3.8, 0.04, 22.27], [5.95, 3.77, 23.57], [1.67, 3.77, 23.57], [0.0, 5.82, 23.64], [0.0, 1.75, 23.46], [1.87, 0.01, 23.84], [5.75, 0.01, 23.83], [3.81, 3.77, 24.59], [0.01, 6.09, 26.38], [3.82, 6.41, 25.67], [3.81, 2.23, 26.41], [0.01, 2.32, 40.97], [1.91, 4.22, 40.97], [1.91, 2.32, 39.49], [0.01, 4.22, 39.49], [5.72, 4.22, 38.0], [0.01, 2.32, 38.0], [0.01, 4.22, 36.51], [5.72, 2.32, 36.51], [0.01, 2.32, 35.02], [5.72, 0.41, 35.02], [5.72, 2.32, 33.53], [0.01, 4.22, 33.53], [5.72, 4.22, 32.05], [0.01, 2.32, 32.05], [0.01, 0.41, 30.56], [5.72, 2.32, 30.56], [0.01, 2.32, 29.07], [5.72, 4.22, 29.07], [5.72, 2.32, 27.58], [0.01, 4.22, 27.58], [3.81, 2.32, 40.97], [5.72, 4.22, 40.97], [5.72, 2.32, 39.49], [3.81, 4.22, 39.49], [1.91, 4.22, 38.0], [3.81, 2.32, 38.0], [3.81, 4.22, 36.51], [1.91, 2.32, 36.51], [3.81, 2.32, 35.02], [1.91, 0.41, 35.02], [1.91, 2.32, 33.53], [3.81, 4.22, 33.53], [1.91, 4.22, 32.05], [3.81, 2.32, 32.05], [3.81, 0.41, 30.56], [1.91, 2.32, 30.56], [3.81, 2.32, 29.07], [1.91, 4.22, 29.07], [1.91, 2.32, 27.58], [3.81, 4.22, 27.58], [0.01, 6.12, 40.97], [1.91, 0.41, 40.97], [1.91, 6.12, 39.49], [0.01, 0.41, 39.49], [5.72, 0.41, 38.0], [0.01, 6.12, 38.0], [0.01, 0.41, 36.51], [5.72, 6.12, 36.51], [0.01, 6.12, 35.02], [5.72, 4.22, 35.02], [5.72, 6.12, 33.53], [0.01, 0.41, 33.53], [5.72, 0.41, 32.05], [0.01, 6.12, 32.05], [0.01, 4.22, 30.56], [5.72, 6.12, 30.56], [0.01, 6.12, 29.07], [5.72, 0.41, 29.07], [5.72, 6.12, 27.58], [0.01, 0.41, 27.58], [3.81, 6.12, 40.97], [5.72, 0.41, 40.97], [5.72, 6.12, 39.49], [3.81, 0.41, 39.49], [1.91, 0.41, 38.0], [3.81, 6.12, 38.0], [3.81, 0.41, 36.51], [1.91, 6.12, 36.51], [3.81, 6.12, 35.02], [1.91, 4.22, 35.02], [1.91, 6.12, 33.53], [3.81, 0.41, 33.53], [1.91, 0.41, 32.05], [3.81, 6.12, 32.05], [3.81, 4.22, 30.56], [1.91, 6.12, 30.56], [3.81, 6.12, 29.07], [1.91, 0.41, 29.07], [1.91, 6.12, 27.58], [3.81, 0.41, 27.58]], "relaxed_positions_A": [[5.64, 0.52, 7.03], [3.84, 1.77, 7.8], [2.02, 3.24, 7.47], [6.57, 0.06, 9.16], [3.93, 5.58, 9.92], [3.9, 1.94, 10.33], [1.96, 3.84, 9.92], [5.65, 3.88, 10.53], [7.51, 2.09, 10.28], [7.6, 5.63, 10.17], [3.84, 7.39, 11.57], [5.9, 3.85, 13.01], [1.86, 3.84, 12.66], [0.11, 5.74, 12.86], [0.07, 1.94, 12.86], [1.84, 0.02, 12.94], [5.88, 7.59, 12.94], [3.81, 3.81, 14.21], [0.0, 1.8, 15.49], [0.0, 5.81, 15.49], [5.71, 0.0, 15.56], [1.9, 0.0, 15.56], [3.81, 5.81, 15.63], [3.81, 1.8, 15.63], [7.61, 3.81, 16.9], [2.01, 0.0, 18.18], [5.61, 0.0, 18.18], [3.81, 1.9, 18.25], [3.81, 5.71, 18.25], [5.61, 3.81, 18.32], [2.01, 3.81, 18.32], [0.0, 0.0, 19.6], [3.81, 5.63, 20.89], [3.81, 2.06, 20.87], [1.89, 3.85, 20.94], [5.72, 3.85, 20.94], [7.61, 2.02, 20.93], [0.0, 5.65, 21.05], [3.81, 0.05, 22.27], [5.92, 3.78, 23.57], [1.69, 3.78, 23.57], [0.0, 5.81, 23.7], [0.0, 1.78, 23.47], [1.86, 0.03, 23.81], [5.75, 0.02, 23.81], [3.81, 3.85, 24.68], [0.01, 6.08, 26.42], [3.81, 6.56, 25.72], [3.81, 2.22, 26.44], [0.01, 2.3, 41.1], [1.91, 4.21, 41.1], [1.91, 2.3, 39.61], [0.01, 4.21, 39.61], [5.72, 4.21, 38.13], [0.01, 2.3, 38.13], [0.01, 4.21, 36.64], [5.72, 2.3, 36.64], [0.01, 2.3, 35.15], [5.72, 0.4, 35.15], [5.72, 2.3, 33.66], [0.01, 4.21, 33.66], [5.71, 4.21, 32.14], [0.01, 2.3, 32.14], [0.01, 0.38, 30.61], [5.71, 2.3, 30.61], [0.01, 2.28, 29.14], [5.72, 4.19, 29.08], [5.88, 2.33, 27.44], [0.01, 4.09, 27.48], [3.81, 2.3, 41.1], [5.72, 4.21, 41.1], [5.72, 2.3, 39.61], [3.81, 4.21, 39.61], [1.91, 4.21, 38.13], [3.81, 2.3, 38.13], [3.81, 4.21, 36.64], [1.91, 2.3, 36.64], [3.81, 2.3, 35.15], [1.91, 0.4, 35.15], [1.91, 2.3, 33.66], [3.81, 4.21, 33.66], [1.91, 4.21, 32.14], [3.81, 2.3, 32.15], [3.81, 0.4, 30.59], [1.92, 2.3, 30.61], [3.81, 2.34, 29.14], [1.9, 4.19, 29.08], [1.75, 2.33, 27.44], [3.81, 4.26, 27.52], [0.01, 6.11, 41.1], [1.91, 0.4, 41.1], [1.91, 6.11, 39.61], [0.01, 0.4, 39.61], [5.72, 0.4, 38.13], [0.01, 6.11, 38.13], [0.01, 0.4, 36.64], [5.72, 6.11, 36.64], [0.01, 6.11, 35.15], [5.72, 4.21, 35.15], [5.72, 6.11, 33.66], [0.01, 0.4, 33.66], [5.71, 0.4, 32.13], [0.01, 6.11, 32.15], [0.01, 4.2, 30.62], [5.72, 6.11, 30.59], [0.01, 6.09, 29.13], [5.73, 0.39, 29.05], [5.71, 6.03, 27.55], [0.01, 0.45, 27.53], [3.81, 6.11, 41.1], [5.72, 0.4, 41.1], [5.72, 6.11, 39.61], [3.81, 0.4, 39.61], [1.91, 0.4, 38.13], [3.81, 6.11, 38.13], [3.81, 0.4, 36.64], [1.91, 6.11, 36.64], [3.81, 6.11, 35.15], [1.91, 4.21, 35.15], [1.91, 6.11, 33.66], [3.81, 0.4, 33.66], [1.91, 0.4, 32.13], [3.81, 6.12, 32.14], [3.81, 4.22, 30.61], [1.91, 6.11, 30.6], [3.81, 6.11, 29.05], [1.9, 0.39, 29.05], [1.92, 6.03, 27.55], [3.81, 0.46, 27.67]], "largest_force_eV_per_A": 0.066}, "notes_on_the_results": {"warnings": ["MgIn₂S₄'s bare levels, and so the dipole, are those of its partly filled plane, and may be far from a real surface's. So may the line-up, where the crystals hardly bond.", "The joined cell has rearranged, moving an atom of In in MgIn₂S₄ by 2.3 Å, and another search could end elsewhere.", "The crystals have begun to react or mix, and the values include that. These atoms have lost at least half of their shortest bonds to their own crystal, and are bonded to the other: 1 S of MgIn₂S₄ (from In to Co).", "Alone, the slab of MgIn₂S₄ has rearranged, moving an atom of S by 3.5 Å. Its bare levels are that slab's, and the work is measured against it."]}, "run_times": ["structure search with the learned potential PET-MAD and D3 (129 atoms): 389 s on 16 vCPUs (AMD EPYC).", "r²SCAN+rVV10 potentials and edges of a bulk crystal in our DFT code (14 atoms): 9 s on 16 vCPUs (AMD EPYC).", "HSE06 band edges of a bulk crystal in our DFT code (14 atoms): 21 s on 16 vCPUs (Intel Xeon).", "r²SCAN+rVV10 relaxation of a slab in our DFT code, 5 runs (49 to 129 atoms): 45 to 2,127 s each on 16 vCPUs (AMD EPYC).", "r²SCAN+rVV10 single point of a slab in our DFT code, 2 runs (129 atoms): 356 to 588 s each on 60 vCPUs (Intel Xeon).", "r²SCAN+rVV10 single point of a slab in our DFT code, 3 runs (49 to 80 atoms): 27 to 169 s each on 16 vCPUs (AMD EPYC)."]}